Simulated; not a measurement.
{"formula": "Gd6TeO12", "space_group": "R-3", "property": "band gap", "method": {"name": "HSE06, without phonons or spin–orbit coupling, but for the values that name the coupling", "program": "dft", "known_error": "In our tests on crystals other than halides to which it gave 4 to 6 eV, HSE06 missed 14 measured band gaps by 0.4 eV on average, nearly always too narrow, and 28 edges of absorption by as much, either way."}, "notes": ["HSE06's band edges were sought on its k-mesh, at points where the ground state's bands lie at or near their edges, and where its own levels pointed to a narrower gap. So a place that symmetry doesn't fix is usually taken from those bands, and is only rough.", "That is with the moments along c, and is only an estimate, since a magnet's band edges may be other states in the two methods.", "Coordinates of k are in the reciprocal axes of the conventional cell.", "The remaining notes are on the crystal's structure and ground state.", "r²SCAN can choose the wrong magnetic order, or give one to a crystal that really has none."], "values": {"band_gap_eV": 4.47, "gap_type": "indirect", "valence_top_at": "near k = (0.41, −0.34, 0.31)", "conduction_bottom_at": "Γ", "least_direct_gap_eV": 4.61, "least_direct_gap_at": "Γ", "band_gap_with_spin_orbit_eV": 4.46}, "structure": {"cell": {"a": 9.925, "c": 9.481}, "sites": [["Gd", "18f", 0.0433, 0.2541, 0.6449], ["Te", "3a", 0, 0, 0], ["O", "18f", 0.0337, 0.2249, 0.4021], ["O", "18f", 0.0414, 0.183, 0.89]], "relaxed_in": "r²SCAN", "starting_structure": "a guess, made by putting other elements into another crystal's structure, and relaxing or resizing it with learned potentials"}, "ground_state": {"method": "r²SCAN", "program": "dft", "energy_above_hull_meV_per_atom": 0, "band_gap_eV": 3.32, "band_gap_with_spin_orbit_eV": 3.31, "magnetic_order": "antiferromagnetic"}, "notes_on_the_results": {"notes": ["The gap with spin–orbit coupling is HSE06's, less the 0.01 eV that the coupling takes from the gap in r²SCAN on this structure."]}, "run_times": {"this_property": ["HSE06 single point with band energies (19 atoms, 3×3×3 k-mesh, bands at 5 k-points, spin-polarised): 2.2 min on 16 vCPUs (Intel Xeon)."]}}